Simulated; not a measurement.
{"material": "I4/mmm SrGa₄(112) on I4/mmm Sr₂ZnN₂(001)", "family": "metals on semiconductors and insulators", "design": {"substrate": "Sr2ZnN2", "film": "SrGa4", "fit": 1}, "method": "One abrupt interface between two stoichiometric slabs in vacuum, at 0 K, with the film strained to the substrate. Indices are on the axes of each space group's standard setting. Each crystal was relaxed beforehand in r²SCAN+rVV10 in VASP. The learned potential PET-MAD ranked its faces and endings, and with D3 chose the arrangement, and but for magnetic metals and some other magnets set the film's thinning and inner displacements and each slab's far face, which DFT holds as they are. r²SCAN+rVV10 in our DFT code (PAW, 480 eV, dipole correction) relaxed up to 6 Å on each side of the interface, and the same atoms of each slab alone, for up to three pairs of endings. The values are those of the pair with the highest work of separation less the cost of its two cuts, which is the potential's less what the bare slabs gain in DFT. Band edges are those of the unstrained bulk crystals in HSE06, plus any spin–orbit shift from r²SCAN in VASP, lined up by the atoms' potentials in each slab's middle, and followed to the interface along any field there.", "check_against_measurements": {"summary": "The barriers were compared with published measurements on 249 pairs, whatever face was measured and with a pair's two barriers related by its measured gap, and were 0.45 eV off for electrons and 0.53 for holes (root mean square), with the largest misses on wide gaps. Their differences between two substrates under one metal beat predicting none, though for electrons only narrowly without the gaps of over 5 eV, but those between two metals on one substrate didn't: they were 0.44 eV off against 0.38, though 70% of those measured at 0.2 eV or more had the right sign. The works were compared with those of 62 pairs, mostly from liquid drops on ceramics or glass and then raised by 28% (the median by which the solid metals' calculated surface energies exceed their liquids' measured surface tensions), and were 0.76 J/m² too high on average, most of all on nitrides, SiC and diamond, and their differences were worse than predicting none (1.04 against 0.54 J/m²). The dipole is unchecked. Where two metals' barriers were calculated to differ by 0.65 eV or more, the measured difference was typically a third of that, so a ranking of metals is the calculation's, and may not hold in real contacts. The 25 electron barriers that were calculated at 0.6 eV or less, with 1.5 eV or more for holes, were 0.5 eV too low on average. About a fifth of the library was added after this comparison: most of its magnets, ordered alloys and semimetals, every crystal of over 24 atoms, and those with Pr, Nd or a noble gas. Eleven electron barriers with those metals, seven of them Cr's, were then 0.77 eV off, or 0.43 without Cr on BN, which was 2.2 eV too low. Three more were stopped unfinished.", "properties": {"electron barrier": {"bar": "missed, with an error in a change of substrate of 0.63 eV, against a bar of 0.40 and 1.31 for predicting no change", "least_change_taken_as_resolved": "0.65 eV"}, "hole barrier": {"bar": "missed, with an error in a change of substrate of 0.80 eV, against a bar of 0.40 and 1.71 for predicting no change", "least_change_taken_as_resolved": "0.8 eV"}}, "failed": {"a barrier's change between two metals on one substrate": "an error of 0.44 eV, against a bar of 0.40 and 0.38 for predicting no change", "work of separation": "an error in a change of 1.04 J/m², against a bar of 0.45 and 0.54 for predicting no change"}}, "known_limit": "Against measurements of liquid metals on crystals with a gap, this method's works of separation did worse than predicting no change. They are those of ideal, clean faces, and can be many times the measured ones, above all on diamond, SiC and nitrides. Our DFT code often warns that a k-mesh, which is shifted off Γ, lacks the crystal's symmetry. For 107 bulk crystals with that warning, the HSE06 gaps were within 0.1 eV of VASP's. Its effect on the slabs is untested.", "warnings": ["Nothing tests how far the two crystals would react in time, or whether this interface could be grown. Other faces, endings or oxygen contents can give very different values."], "caution": "Some of these results are doubtful; see the notes after them.", "substrate": {"formula": "Sr2ZnN2", "space_group": "I4/mmm", "lattice_lengths_A": [3.841, 3.841, 12.784], "face": "(001)", "cells_in_the_ending": 1, "outer_planes_before_relaxing": "SrN, Zn at 2.0 Å", "on_the_relaxed_bare_face": "each element's outermost atom lies at a depth of 0.0 Å for Sr, 0.2 Å for N and 2.1 Å for Zn", "hse06_gap_eV": 1.62, "r2scan_rvv10_gap_without_spin_orbit_coupling_eV": 1.08, "spin_orbit_coupling_included": true, "bare_ionisation_energy_eV": 2.22, "bare_electron_affinity_eV": 0.6}, "film": {"formula": "SrGa4", "space_group": "I4/mmm", "lattice_lengths_A": [4.405, 4.405, 10.643], "face": "(112)", "cells_in_the_ending": 1, "outer_planes_before_relaxing": "Ga, SrGa₂ at 0.6 Å, Ga at 1.3 Å, Ga at 2.7 Å", "on_the_relaxed_bare_face": "each element's outermost atom lies at a depth of 0.0 Å for Ga and 0.4 Å for Sr", "note": "The lattice lengths are the unstrained crystal's, and the bare levels the strained film's.", "bare_work_function_eV": 3.83}, "fit": "2 cells of SrGa₄(112) on 5 of Sr₂ZnN₂(001), with [3-1-1] along [2-10], in 73.8 Å² and 150 atoms; the film is strained by −1.5% and −2.5% in the plane and +1.7% along its normal", "values": {"electron_barrier_eV": 0.62, "hole_barrier_eV": 1.0, "work_of_separation_J_per_m2": 0.88, "shortest_distance_across_A": 1.98, "interface_dipole_eV": 2.61}, "standard_errors": {}, "definitions": {"electron_barrier_eV": "The substrate's conduction edge less the Fermi level.", "hole_barrier_eV": "The Fermi level less the substrate's valence edge.", "work_of_separation_J_per_m2": "The energy to part the interface into two relaxed slabs, with the film still strained.", "shortest_distance_across_A": "The shortest distance between an atom of the substrate and one of the film.", "interface_dipole_eV": "How far joining raises the film's levels against the substrate's, from where a common vacuum level puts them."}, "search": ["the learned potential PET-MAD, with D3's dispersion, relaxed 32 placings, and has a work of separation of 0.92 J/m² for this one", "Sr₂ZnN₂ ends, before relaxing and in one cell of its face, in SrN, Zn at 2.0 Å", "SrGa₄ ends, before relaxing and in one cell of its face, in Ga, SrGa₂ at 0.6 Å, Ga at 1.3 Å, Ga at 2.7 Å"], "other_endings": [], "bonding": "shortest distance across 1.98 Å (Ga–N, the film's atom first); contacts within 1.17 times their covalent radii and 0.7 Å of both atoms' shortest: Ga–N 2.7 per nm² at 1.98–1.99 Å, Sr–N 1.4 per nm² at 2.76 Å, Ga–Sr 6.8 per nm² at 3.11–3.43 Å, Sr–Sr 1.4 per nm² at 3.50 Å", "structure": {"cell_A": [[3.841, 7.682, 0.0], [-7.682, 3.841, 0.0], [0.0, 0.0, 51.2]], "symbols": "Sr N Zn N Sr Sr N Zn N Sr Sr N Zn N Sr Sr N Zn N Sr Sr N Zn N Sr Sr N Zn N Sr Sr N Zn N Sr Sr N Zn N Sr Sr N Zn N Sr Sr N Zn N Sr Sr N Zn N Sr Sr N Zn N Sr Sr N Zn N Sr Sr N Zn N Sr Sr N Zn N Sr Sr N Zn N Sr Sr N Zn N Sr Sr N Zn N Sr Sr N Zn N Sr Sr N Zn N Sr Ga Sr Ga Ga Ga Ga Sr Ga Ga Ga Ga Sr Ga Ga Ga Ga Sr Ga Ga Ga Ga Sr Ga Ga Ga Ga Sr Ga Ga Ga Ga Sr Ga Ga Ga Ga Sr Ga Ga Ga Ga Sr Ga Ga Ga Ga Sr Ga Ga Ga", "substrate_atoms": 100, "positions_from_the_learned_potential_A": [[0.01, 7.68, 6.75], [-1.92, 5.76, 7.04], [-1.92, 5.76, 8.86], [-1.92, 5.76, 10.68], [-0.0, 7.68, 10.87], [-1.92, 5.76, 13.21], [-0.0, 7.68, 13.41], [-0.0, 7.68, 15.23], [-0.0, 7.68, 17.06], [-1.92, 5.76, 17.25], [-0.0, 7.68, 19.6], [-1.92, 5.76, 19.8], [-1.92, 5.76, 21.62], [-1.92, 5.76, 23.45], [-0.0, 7.68, 23.65], [-1.9, 5.76, 26.01], [-0.01, 7.67, 26.32], [-3.81, 3.86, 28.05], [-3.81, 3.88, 29.88], [-1.76, 5.63, 30.23], [-3.84, 3.84, 6.75], [-1.92, 9.6, 7.04], [-1.92, 9.6, 8.86], [-1.92, 9.6, 10.68], [-3.85, 3.84, 10.87], [-1.92, 9.6, 13.21], [-3.84, 3.84, 13.41], [-3.84, 3.84, 15.23], [-3.84, 3.84, 17.06], [-1.92, 9.6, 17.25], [-3.84, 3.84, 19.6], [-1.92, 9.6, 19.8], [-1.92, 9.6, 21.62], [-1.92, 9.6, 23.45], [-3.84, 3.84, 23.65], [-1.92, 9.6, 25.98], [-3.84, 3.84, 26.25], [-3.81, 7.67, 28.18], [-3.81, 7.72, 30.06], [-1.98, 9.69, 29.9], [-3.84, 7.68, 6.75], [-5.76, 5.76, 7.04], [-5.76, 5.76, 8.86], [-5.76, 5.76, 10.68], [-3.85, 7.68, 10.87], [-5.76, 5.76, 13.21], [-3.84, 7.68, 13.41], [-3.84, 7.68, 15.23], [-3.84, 7.68, 17.06], [-5.76, 5.76, 17.25], [-3.84, 7.68, 19.6], [-5.76, 5.76, 19.8], [-5.76, 5.76, 21.62], [-5.76, 5.76, 23.45], [-3.84, 7.68, 23.65], [-5.77, 5.76, 25.97], [-3.84, 7.68, 26.37], [3.83, 7.69, 27.85], [0.02, 0.03, 29.65], [-5.85, 5.78, 29.94], [-7.68, 3.84, 6.75], [1.92, 5.76, 7.04], [1.92, 5.76, 8.86], [1.92, 5.76, 10.68], [3.84, 7.68, 10.87], [1.92, 5.76, 13.21], [3.84, 7.68, 13.41], [3.84, 7.68, 15.23], [3.84, 7.68, 17.06], [1.92, 5.76, 17.25], [3.84, 7.68, 19.6], [1.92, 5.76, 19.8], [1.92, 5.76, 21.62], [1.92, 5.76, 23.45], [3.84, 7.68, 23.65], [1.92, 5.76, 25.99], [-3.84, 11.51, 26.06], [0.02, 3.84, 27.9], [0.08, 3.84, 29.7], [1.9, 5.82, 30.13], [0.01, 3.84, 6.75], [-1.92, 1.92, 7.04], [-1.92, 1.92, 8.86], [-1.92, 1.92, 10.68], [-0.0, 3.84, 10.87], [-1.92, 1.92, 13.21], [-0.0, 3.84, 13.41], [-0.0, 3.84, 15.23], [-0.0, 3.84, 17.06], [-1.92, 1.92, 17.25], [-0.0, 3.84, 19.6], [-1.92, 1.92, 19.8], [-1.92, 1.92, 21.62], [-1.92, 1.92, 23.45], [-0.0, 3.84, 23.65], [-1.92, 1.91, 25.97], [-0.01, 3.84, 26.09], [-0.01, 7.69, 28.16], [-0.02, 7.71, 30.03], [-1.77, 1.87, 30.08], [-2.5, 5.58, 44.45], [-0.02, 7.73, 44.08], [-0.3, 4.45, 44.06], [-3.58, 3.36, 44.05], [-1.35, 2.14, 43.68], [-5.01, 3.45, 41.8], [-2.47, 5.46, 41.19], [-2.85, 2.15, 41.37], [-0.18, 3.03, 41.36], [-5.71, 5.59, 40.71], [-1.66, 2.96, 39.17], [-4.87, 3.03, 38.55], [0.45, 1.61, 38.56], [1.34, 8.29, 38.54], [-2.31, 5.02, 37.93], [-0.24, 8.18, 36.37], [-1.48, 2.46, 36.08], [-3.8, 4.93, 35.67], [-1.15, 5.88, 35.72], [-4.55, 2.58, 34.99], [-2.89, 5.76, 33.31], [-6.11, 5.97, 33.43], [-0.56, 4.62, 33.3], [-3.99, 3.75, 31.81], [-2.11, 2.63, 33.14], [3.26, 7.5, 44.45], [-5.78, 5.81, 44.08], [-2.22, 10.21, 44.06], [2.18, 5.28, 44.05], [-3.27, 7.9, 43.68], [0.75, 5.37, 41.8], [3.29, 7.38, 41.19], [-4.77, 7.91, 41.37], [-2.1, 8.79, 41.36], [0.06, 7.51, 40.71], [-3.58, 8.72, 39.17], [0.89, 4.95, 38.55], [-1.47, 7.37, 38.56], [-4.42, 6.37, 38.54], [3.45, 6.94, 37.93], [-5.95, 6.22, 36.49], [-3.42, 8.29, 35.68], [1.92, 6.87, 35.79], [-6.84, 3.85, 35.71], [1.01, 4.53, 35.43], [2.97, 7.75, 33.48], [-0.22, 7.89, 32.68], [-2.38, 10.38, 32.96], [1.99, 5.34, 33.21], [-3.66, 7.95, 32.01]], "relaxed_positions_A": [[0.01, 7.68, 6.75], [-1.92, 5.76, 7.04], [-1.92, 5.76, 8.86], [-1.92, 5.76, 10.68], [-0.0, 7.68, 10.87], [-1.92, 5.76, 13.21], [0.0, 7.68, 13.41], [0.0, 7.68, 15.23], [0.0, 7.68, 17.06], [-1.92, 5.76, 17.25], [0.0, 7.68, 19.6], [-1.92, 5.76, 19.8], [-1.92, 5.76, 21.62], [-1.92, 5.76, 23.45], [0.0, 7.68, 23.65], [-1.9, 5.76, 26.01], [-0.0, 7.68, 26.31], [-3.81, 3.87, 28.05], [-3.81, 3.89, 29.88], [-1.79, 5.64, 30.23], [-3.84, 3.84, 6.75], [-1.92, 9.6, 7.04], [-1.92, 9.6, 8.86], [-1.92, 9.6, 10.68], [-3.85, 3.84, 10.87], [-1.92, 9.6, 13.21], [-3.84, 3.84, 13.41], [-3.84, 3.84, 15.23], [-3.84, 3.84, 17.06], [-1.92, 9.6, 17.25], [-3.84, 3.84, 19.6], [-1.92, 9.6, 19.8], [-1.92, 9.6, 21.62], [-1.92, 9.6, 23.45], [-3.84, 3.84, 23.65], [-1.92, 9.61, 25.99], [-3.84, 3.84, 26.24], [-3.81, 7.67, 28.18], [-3.82, 7.69, 30.05], [-1.96, 9.68, 29.92], [-3.84, 7.68, 6.75], [-5.76, 5.76, 7.04], [-5.76, 5.76, 8.86], [-5.76, 5.76, 10.68], [-3.85, 7.68, 10.87], [-5.76, 5.76, 13.21], [-3.84, 7.68, 13.41], [-3.84, 7.68, 15.23], [-3.84, 7.68, 17.06], [-5.76, 5.76, 17.25], [-3.84, 7.68, 19.6], [-5.76, 5.76, 19.8], [-5.76, 5.76, 21.62], [-5.76, 5.76, 23.45], [-3.84, 7.68, 23.65], [-5.78, 5.76, 25.97], [-3.84, 7.68, 26.37], [3.84, 7.69, 27.85], [0.02, 0.01, 29.64], [-5.84, 5.78, 30.01], [-7.68, 3.84, 6.75], [1.92, 5.76, 7.04], [1.92, 5.76, 8.86], [1.92, 5.76, 10.68], [3.84, 7.68, 10.87], [1.92, 5.76, 13.21], [3.84, 7.68, 13.41], [3.84, 7.68, 15.23], [3.84, 7.68, 17.06], [1.92, 5.76, 17.25], [3.84, 7.68, 19.6], [1.92, 5.76, 19.8], [1.92, 5.76, 21.62], [1.92, 5.76, 23.45], [3.84, 7.68, 23.65], [1.92, 5.77, 26.0], [-3.83, 11.52, 26.05], [0.02, 3.84, 27.88], [0.08, 3.83, 29.67], [1.9, 5.8, 30.14], [0.01, 3.84, 6.75], [-1.92, 1.92, 7.04], [-1.92, 1.92, 8.86], [-1.92, 1.92, 10.68], [-0.0, 3.84, 10.87], [-1.92, 1.92, 13.21], [0.0, 3.84, 13.41], [0.0, 3.84, 15.23], [0.0, 3.84, 17.06], [-1.92, 1.92, 17.25], [0.0, 3.84, 19.6], [-1.92, 1.92, 19.8], [-1.92, 1.92, 21.62], [-1.92, 1.92, 23.45], [0.0, 3.84, 23.65], [-1.91, 1.92, 25.98], [-0.01, 3.85, 26.07], [-0.02, 7.68, 28.14], [-0.02, 7.71, 29.99], [-1.79, 1.86, 30.04], [-2.54, 5.62, 44.5], [-0.06, 7.77, 44.14], [-0.34, 4.49, 44.12], [-3.63, 3.4, 44.1], [-1.39, 2.17, 43.73], [-5.06, 3.49, 41.85], [-2.52, 5.5, 41.25], [-2.9, 2.18, 41.43], [-0.22, 3.07, 41.41], [-5.75, 5.63, 40.76], [-1.71, 3.0, 39.22], [-4.91, 3.07, 38.61], [0.4, 1.65, 38.62], [1.3, 8.33, 38.59], [-2.35, 5.05, 37.99], [-0.28, 8.2, 36.4], [-1.51, 2.49, 36.1], [-3.84, 4.97, 35.75], [-1.18, 5.89, 35.69], [-4.59, 2.63, 35.01], [-2.84, 5.72, 33.36], [-6.04, 5.9, 33.5], [-0.5, 4.56, 33.22], [-3.97, 3.72, 31.85], [-2.02, 2.56, 33.09], [3.22, 7.54, 44.5], [-5.82, 5.85, 44.14], [-2.26, 10.25, 44.12], [2.13, 5.32, 44.1], [-3.31, 7.94, 43.73], [0.71, 5.41, 41.85], [3.25, 7.42, 41.25], [-4.82, 7.95, 41.43], [-2.14, 8.83, 41.41], [0.01, 7.55, 40.76], [-3.63, 8.76, 39.22], [0.85, 4.99, 38.61], [-1.52, 7.41, 38.62], [-4.46, 6.41, 38.59], [3.41, 6.98, 37.99], [-5.98, 6.24, 36.55], [-3.45, 8.31, 35.78], [1.88, 6.92, 35.8], [-6.9, 3.89, 35.78], [0.99, 4.56, 35.44], [2.99, 7.71, 33.43], [-0.22, 7.86, 32.74], [-2.39, 10.33, 32.97], [2.0, 5.3, 33.2], [-3.65, 7.93, 32.02]], "largest_force_eV_per_A": 0.03}, "notes_on_the_results": {"warnings": ["The slab of Sr₂ZnN₂ carries a field, by which its levels are put 0.26 eV lower at the interface than in its middle. The values are less sure for that.", "Alone, the slab of Sr₂ZnN₂ has states deep in its gap, as a face that isn't fully reconstructed does. Its bare levels, the dipole and the work may therefore be far from a real surface's, and so may the line-up where the crystals hardly bond.", "The joined cell has rearranged, moving an atom of Ga in SrGa₄ by 1.4 Å, and another search could end elsewhere."]}, "run_times": ["structure search with the learned potential PET-MAD and D3 (150 atoms): 181 s on 16 vCPUs (Intel Xeon).", "r²SCAN+rVV10 potentials and edges of a bulk crystal in our DFT code (5 atoms): 4 s on 16 vCPUs (AMD EPYC).", "HSE06 band edges of a bulk crystal in our DFT code (5 atoms): 6 s on 16 vCPUs (AMD EPYC).", "r²SCAN+rVV10 relaxation of a slab in our DFT code (150 atoms): 2,388 s on 16 vCPUs (Intel Xeon).", "r²SCAN+rVV10 single point of a slab in our DFT code (150 atoms): 678 s on 60 vCPUs (AMD EPYC).", "r²SCAN+rVV10 relaxation of a slab in our DFT code, 2 runs (50 to 100 atoms): 46 to 79 s each on 16 vCPUs (Intel Xeon).", "r²SCAN+rVV10 single point of a slab in our DFT code, 2 runs (50 to 100 atoms): 64 to 199 s each on 16 vCPUs (Intel Xeon)."]}